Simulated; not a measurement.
{"series": "Thermal ALD from MoBr4 and SiH4 and then H2", "what_changes": "the film or its face", "about": "These values are gathered from the members' own records, and the series may have further members that aren't given here. A pair of members is compared in the methods that have both. The methods disagree on it if two put it in opposite orders, each by more than any stated margin, and it's otherwise too close to tell if one is within that margin. Signs are counted likewise. A percentage is null where the mean size is within the margin. Agreement between methods doesn't show that they're right.", "quantities": [{"quantity": "the lowest temperature at which the film grows, limited or not, in K", "methods_and_checks": ["Our own mean-field simulations of thermal ALD on one face of the film, every 25 °C from 50 to 650 °C, with rate constants from plane-wave DFT: rev-vdW-DF2's structures and vibrations, and each functional's single points. Doses are 10 Pa of the precursor for 2 s and 100 Pa of each co-reactant for 10 s. optB88-vdW is close kin to rev-vdW-DF2, and RPBE has no dispersion, which can give a molecule a false barrier to landing. The model has only the film's own surface and buries free carbon only where a quantity says so, so it can miss the decomposition that ends a real window. It assumes that by-products never return, so that an uphill cycle can run, that a dose of Si or B limits itself, and that just one layer of a compound film can react in a cycle, and mixes freely. It also assumes that H and a co-reactant's own species don't crowd the precursor's, though in DFT's layers they do. Many windows rest on that, so a note gives rev-vdW-DF2's value with shared crowding where it differs. Each cycle has its own list of steps, whose choice can change a carbon-bearing precursor's growth hundreds of times, and decide whether there is any. A full layer can jam, since a step's products need their whole size in it, which can give a false lack of growth. Growth can be very sensitive to those sizes: making one residue 7% smaller cut one cycle's a hundredfold, and giving fragments that differ only in H their own sizes, in place of one, moved some onsets by over 200 K, in several functionals alike. Growth counts as the film's where it's near its composition, the precursor doesn't go on depositing with its residues, and no one foreign solid stays favoured, with over one atom a nm² of its foreign elements on the face, through all the doses (in unlimited growth, the precursor's) of the last cycle, or of most of the last ones where they swing. One usually is after some dose, so a real film may be impure. Growth doesn't count as self-limited where a longer dose of the precursor, or of a co-reactant with Al or Zn, was found to raise the deposit steeply, to several layers. All four functionals put every checked deposition from a halide, a carbonyl or RuO4 too far uphill, by about half of its enthalpy's mean size, so a lack of growth, or etching, may be false even where they agree. This model missed our pass mark against published processes (70% of each outcome right, and temperatures within 50 K, better than guessing their median and 75% in order). So did an earlier version, whose cases guided its changes. It ran at its own doses, on flat faces, and is fitted to no case, but wasn't built blind to any. Growth counted, self-limited or not, at any temperature that the paper tried, unless one foreign solid stayed favoured. The figures are rev-vdW-DF2's. Its new cases are too few for a pass. Of 6 processes that grew the metal, it grew it in 3, but all of those are just old cases with one more dose. In 6 that grew an oxide or a nitride, it grew no metal, but nothing else either. For 7 precursors, its temperatures of decomposition were a mean 219 K from the published ones (42% of the absolute temperature; +162 K with its sign), or 120 K (23%; +40 K) if their carbon can become graphite, against 85 K for guessing their median. Many of the published ones are only upper bounds, and one is disputed. On the old cases, which are no test of the changes, it grew the metal in 19 of the 24 that did (RPBE in 4, and rev-vdW-DF2 in 2 if every adsorbate crowds every other), and wrongly in 3 of the 11 that didn't. It was off by 78 K (16%; +58 K) in 18 lowest reported temperatures of growth, against 47 K for guessing, and by 267 K (50%; +255 K) in 8 of decomposition, or 126 K (24%; +37 K) with graphite, against 86 K. Temperatures outside 50 to 650 °C count as those ends, and without graphite 9 of the 15 precursors didn't decompose below 650 °C. Most of the processes that grew the metal burn the ligands of Ru, Rh or Ir, and none confirms the model's growth from a chloride, or of a silicide or an aluminide. The model also missed our pass mark on published processes for Co, Cu, Ni, Pt, W and four nitrides, with no silicide or aluminide among them. They were listed beforehand, but the model was then changed after runs on closely related cycles, and a few weren't calculated. In rev-vdW-DF2 it grew the metal in 13 of 15 that did (7 if every adsorbate crowds every other, and 4 in RPBE), though two of those were only a Cu precursor's own decomposition. The count stayed at 13 until more of nitrogen's steps were added, which made it 14, but that came after these results had been seen, so the gain is no test. It grew the metal in just 2 of 12 more that had been set aside as poorer tests. It grew a conducting nitride in 2 of 10 that did, and only from 450 °C. Of 28 that gave an oxide, another nitride or nothing, it wrongly grew the conductor in 11 (4 with that crowding), and nothing in 14. With O₂ or O₃ as the only co-reactant, all 12 processes of Co, Cu, Ni and W really gave oxides, but it gave the metal in 7. It was off by a mean 122 K (23% of the absolute temperature; +89 K with its sign) in 11 lowest reported temperatures of growth, most of all on the nitrides, against 79 K for guessing their median. In 11 temperatures of decomposition, many only bounds and none on Cu or Ni, it was off by 264 K (51%; +264 K), or 135 K (26%; +84 K) with graphite, against 66 K. Those figures count as 650 °C the 2 that didn't grow below that, and the 7 that didn't decompose (1 with graphite)."], "members": [{"member": "Mo₃Si(110)", "note": "None up to 923 K in rev-vdW-DF2, r²SCAN+rVV10, optB88-vdW and RPBE. Any metal from the precursor by itself grows at this compound face's rates, though it would soon cover the face, so such growth may be false. MoBr3 leaves as fast as its vapour pressure in the model allows at 400 °C in r²SCAN+rVV10. That rate is an upper bound, and the pressure can be several powers of ten off, so any etching, onset or end of growth there is unsure."}, {"member": "Mo₅Si₃(110)", "note": "None up to 923 K in rev-vdW-DF2, r²SCAN+rVV10, optB88-vdW and RPBE. Any metal from the precursor by itself grows at this compound face's rates, though it would soon cover the face, so such growth may be false. MoBr3 leaves as fast as its vapour pressure in the model allows at 350 to 425 °C in rev-vdW-DF2; 400 to 500 °C in r²SCAN+rVV10; 375 to 475 °C in optB88-vdW. That rate is an upper bound, and the pressure can be several powers of ten off, so any etching, onset or end of growth there is unsure."}, {"member": "hexagonal MoSi₂(10-11)", "note": "With shared crowding, 573 K. At 300 °C rev-vdW-DF2 favours solid MoBr2 after MoBr4, by 0.12 eV an atom. The model keeps such atoms on top, for another dose to remove, so a real film may be less pure, or that solid. Any metal from the precursor by itself grows at this compound face's rates, though it would soon cover the face, so such growth may be false. MoBr3 leaves as fast as its vapour pressure in the model allows at 400 °C in r²SCAN+rVV10. That rate is an upper bound, and the pressure can be several powers of ten off, so any etching, onset or end of growth there is unsure. At 75 °C in optB88-vdW, where no growth is given, Mo starts to deposit within 200 more cycles, though perhaps not as the pure film. A functional was run so long at one temperature at most, so growth may start late at others too. At 100 to 150 °C in rev-vdW-DF2 the cycles don't settle, but swing, and their mean is given. Such swings need the model's uniform layer, and may not be real. In rev-vdW-DF2 at 100 to 400 °C a dose converts or removes nearly all of the main solid in the one layer within reach, so with a deeper reach it might go on. Near or below the simulated amounts of Br*, DFT's layers rebuild the face or react, so their saturation is unsure, and a real face may go on reacting.", "r²SCAN+rVV10": 548.0, "optB88-vdW": 498.0, "RPBE": 648.0}, {"member": "tetragonal MoSi₂(110)", "note": "With shared crowding, 648 K. Any metal from the precursor by itself grows at this compound face's rates, though it would soon cover the face, so such growth may be false. MoBr3 leaves as fast as its vapour pressure in the model allows at 350 to 400 °C in rev-vdW-DF2; 400 to 500 °C in r²SCAN+rVV10; 375 to 425 °C in optB88-vdW. That rate is an upper bound, and the pressure can be several powers of ten off, so any etching, onset or end of growth there is unsure. In rev-vdW-DF2 at 350 to 400 °C a dose converts or removes nearly all of the main solid in the one layer within reach, so with a deeper reach it might go on.", "rev-vdW-DF2": 623.0, "r²SCAN+rVV10": 648.0, "optB88-vdW": 623.0}, {"member": "tetragonal MoSi₂(112)", "note": "None up to 923 K in RPBE. With shared crowding, 748 K. At 350 °C rev-vdW-DF2 favours solid MoBr2 after MoBr4, by 0.09 eV an atom. The model keeps such atoms on top, for another dose to remove, so a real film may be less pure, or that solid. Any metal from the precursor by itself grows at this compound face's rates, though it would soon cover the face, so such growth may be false. MoBr3 leaves as fast as its vapour pressure in the model allows at 400 °C in r²SCAN+rVV10. That rate is an upper bound, and the pressure can be several powers of ten off, so any etching, onset or end of growth there is unsure. In rev-vdW-DF2 at 300 to 400 °C a dose converts or removes nearly all of the main solid in the one layer within reach, so with a deeper reach it might go on. Near or below the simulated amounts of Si*, DFT's layers rebuild the face or react, so their saturation is unsure, and a real face may go on reacting.", "rev-vdW-DF2": 573.0, "r²SCAN+rVV10": 598.0, "optB88-vdW": 598.0}]}, {"quantity": "the lowest temperature at which the precursor by itself goes on depositing its metal, or a carbide, nitride, oxide or phosphide of it, in K", "methods_and_checks": ["Our own mean-field simulations of thermal ALD on one face of the film, every 25 °C from 50 to 650 °C, with rate constants from plane-wave DFT: rev-vdW-DF2's structures and vibrations, and each functional's single points. Doses are 10 Pa of the precursor for 2 s and 100 Pa of each co-reactant for 10 s. optB88-vdW is close kin to rev-vdW-DF2, and RPBE has no dispersion, which can give a molecule a false barrier to landing. The model has only the film's own surface and buries free carbon only where a quantity says so, so it can miss the decomposition that ends a real window. It assumes that by-products never return, so that an uphill cycle can run, that a dose of Si or B limits itself, and that just one layer of a compound film can react in a cycle, and mixes freely. It also assumes that H and a co-reactant's own species don't crowd the precursor's, though in DFT's layers they do. Many windows rest on that, so a note gives rev-vdW-DF2's value with shared crowding where it differs. Each cycle has its own list of steps, whose choice can change a carbon-bearing precursor's growth hundreds of times, and decide whether there is any. A full layer can jam, since a step's products need their whole size in it, which can give a false lack of growth. Growth can be very sensitive to those sizes: making one residue 7% smaller cut one cycle's a hundredfold, and giving fragments that differ only in H their own sizes, in place of one, moved some onsets by over 200 K, in several functionals alike. Growth counts as the film's where it's near its composition, the precursor doesn't go on depositing with its residues, and no one foreign solid stays favoured, with over one atom a nm² of its foreign elements on the face, through all the doses (in unlimited growth, the precursor's) of the last cycle, or of most of the last ones where they swing. One usually is after some dose, so a real film may be impure. Growth doesn't count as self-limited where a longer dose of the precursor, or of a co-reactant with Al or Zn, was found to raise the deposit steeply, to several layers. All four functionals put every checked deposition from a halide, a carbonyl or RuO4 too far uphill, by about half of its enthalpy's mean size, so a lack of growth, or etching, may be false even where they agree. This model missed our pass mark against published processes (70% of each outcome right, and temperatures within 50 K, better than guessing their median and 75% in order). So did an earlier version, whose cases guided its changes. It ran at its own doses, on flat faces, and is fitted to no case, but wasn't built blind to any. Growth counted, self-limited or not, at any temperature that the paper tried, unless one foreign solid stayed favoured. The figures are rev-vdW-DF2's. Its new cases are too few for a pass. Of 6 processes that grew the metal, it grew it in 3, but all of those are just old cases with one more dose. In 6 that grew an oxide or a nitride, it grew no metal, but nothing else either. For 7 precursors, its temperatures of decomposition were a mean 219 K from the published ones (42% of the absolute temperature; +162 K with its sign), or 120 K (23%; +40 K) if their carbon can become graphite, against 85 K for guessing their median. Many of the published ones are only upper bounds, and one is disputed. On the old cases, which are no test of the changes, it grew the metal in 19 of the 24 that did (RPBE in 4, and rev-vdW-DF2 in 2 if every adsorbate crowds every other), and wrongly in 3 of the 11 that didn't. It was off by 78 K (16%; +58 K) in 18 lowest reported temperatures of growth, against 47 K for guessing, and by 267 K (50%; +255 K) in 8 of decomposition, or 126 K (24%; +37 K) with graphite, against 86 K. Temperatures outside 50 to 650 °C count as those ends, and without graphite 9 of the 15 precursors didn't decompose below 650 °C. Most of the processes that grew the metal burn the ligands of Ru, Rh or Ir, and none confirms the model's growth from a chloride, or of a silicide or an aluminide. The model also missed our pass mark on published processes for Co, Cu, Ni, Pt, W and four nitrides, with no silicide or aluminide among them. They were listed beforehand, but the model was then changed after runs on closely related cycles, and a few weren't calculated. In rev-vdW-DF2 it grew the metal in 13 of 15 that did (7 if every adsorbate crowds every other, and 4 in RPBE), though two of those were only a Cu precursor's own decomposition. The count stayed at 13 until more of nitrogen's steps were added, which made it 14, but that came after these results had been seen, so the gain is no test. It grew the metal in just 2 of 12 more that had been set aside as poorer tests. It grew a conducting nitride in 2 of 10 that did, and only from 450 °C. Of 28 that gave an oxide, another nitride or nothing, it wrongly grew the conductor in 11 (4 with that crowding), and nothing in 14. With O₂ or O₃ as the only co-reactant, all 12 processes of Co, Cu, Ni and W really gave oxides, but it gave the metal in 7. It was off by a mean 122 K (23% of the absolute temperature; +89 K with its sign) in 11 lowest reported temperatures of growth, most of all on the nitrides, against 79 K for guessing their median. In 11 temperatures of decomposition, many only bounds and none on Cu or Ni, it was off by 264 K (51%; +264 K), or 135 K (26%; +84 K) with graphite, against 66 K. Those figures count as 650 °C the 2 that didn't grow below that, and the 7 that didn't decompose (1 with graphite)."], "members": [{"member": "Mo₃Si(110)", "note": "None up to 923 K in r²SCAN+rVV10 and RPBE. Any metal from the precursor by itself grows at this compound face's rates, though it would soon cover the face, so such growth may be false. MoBr3 leaves as fast as its vapour pressure in the model allows at 400 °C in r²SCAN+rVV10. That rate is an upper bound, and the pressure can be several powers of ten off, so any etching, onset or end of growth there is unsure.", "rev-vdW-DF2": 648.0, "optB88-vdW": 698.0}, {"member": "Mo₅Si₃(110)", "note": "None up to 923 K in RPBE. Any metal from the precursor by itself grows at this compound face's rates, though it would soon cover the face, so such growth may be false. MoBr3 leaves as fast as its vapour pressure in the model allows at 400 °C in r²SCAN+rVV10. That rate is an upper bound, and the pressure can be several powers of ten off, so any etching, onset or end of growth there is unsure.", "rev-vdW-DF2": 823.0, "r²SCAN+rVV10": 873.0, "optB88-vdW": 798.0}, {"member": "hexagonal MoSi₂(10-11)", "note": "None up to 923 K in r²SCAN+rVV10 and RPBE. Any metal from the precursor by itself grows at this compound face's rates, though it would soon cover the face, so such growth may be false. MoBr3 leaves as fast as its vapour pressure in the model allows at 400 °C in r²SCAN+rVV10. That rate is an upper bound, and the pressure can be several powers of ten off, so any etching, onset or end of growth there is unsure. Near or below the simulated amounts of Br*, DFT's layers rebuild the face or react, so their saturation is unsure, and a real face may go on reacting.", "rev-vdW-DF2": 648.0, "optB88-vdW": 698.0}, {"member": "tetragonal MoSi₂(110)", "note": "None up to 923 K in r²SCAN+rVV10. Any metal from the precursor by itself grows at this compound face's rates, though it would soon cover the face, so such growth may be false. MoBr3 leaves as fast as its vapour pressure in the model allows at 400 °C in r²SCAN+rVV10. That rate is an upper bound, and the pressure can be several powers of ten off, so any etching, onset or end of growth there is unsure.", "rev-vdW-DF2": 798.0, "optB88-vdW": 798.0, "RPBE": 648.0}, {"member": "tetragonal MoSi₂(112)", "note": "None up to 923 K in r²SCAN+rVV10. Any metal from the precursor by itself grows at this compound face's rates, though it would soon cover the face, so such growth may be false. MoBr3 leaves as fast as its vapour pressure in the model allows at 400 °C in r²SCAN+rVV10. That rate is an upper bound, and the pressure can be several powers of ten off, so any etching, onset or end of growth there is unsure.", "rev-vdW-DF2": 798.0, "optB88-vdW": 848.0, "RPBE": 923.0}], "agreement": {"margin": 25.0, "all methods but RPBE": {"on_each_member's_sign": {"agree": 5, "disagree": 0}, "on_each_pair's_order": {"agree": 6, "disagree": 0, "too_close_to_tell": 4}}, "all methods": {"on_each_member's_sign": {"agree": 5, "disagree": 0}, "on_each_pair's_order": {"agree": 6, "disagree": 0, "too_close_to_tell": 4}}, "optB88-vdW against rev-vdW-DF2": {"on_each_member's_sign": {"agree": 5, "disagree": 0}, "on_each_pair's_order": {"agree": 6, "disagree": 0, "too_close_to_tell": 4}, "mean_difference": 25.0, "mean_absolute_difference_as_percent_of_the_mean_size": 4.7, "mean_absolute_difference_in_changes_between_members_as_percent_of_their_mean_size": 40.0}, "RPBE against rev-vdW-DF2": {"on_each_member's_sign": {"agree": 2, "disagree": 0}, "on_each_pair's_order": {"agree": 0, "disagree": 0, "too_close_to_tell": 1}, "mean_difference": -12.5, "mean_absolute_difference_as_percent_of_the_mean_size": 17.2, "mean_absolute_difference_in_changes_between_members_as_percent_of_their_mean_size": null}}}, {"quantity": "the width of the film's window of self-limited growth up to 400 °C, in K (25 for each temperature in it)", "methods_and_checks": ["Our own mean-field simulations of thermal ALD on one face of the film, every 25 °C from 50 to 650 °C, with rate constants from plane-wave DFT: rev-vdW-DF2's structures and vibrations, and each functional's single points. Doses are 10 Pa of the precursor for 2 s and 100 Pa of each co-reactant for 10 s. optB88-vdW is close kin to rev-vdW-DF2, and RPBE has no dispersion, which can give a molecule a false barrier to landing. The model has only the film's own surface and buries free carbon only where a quantity says so, so it can miss the decomposition that ends a real window. It assumes that by-products never return, so that an uphill cycle can run, that a dose of Si or B limits itself, and that just one layer of a compound film can react in a cycle, and mixes freely. It also assumes that H and a co-reactant's own species don't crowd the precursor's, though in DFT's layers they do. Many windows rest on that, so a note gives rev-vdW-DF2's value with shared crowding where it differs. Each cycle has its own list of steps, whose choice can change a carbon-bearing precursor's growth hundreds of times, and decide whether there is any. A full layer can jam, since a step's products need their whole size in it, which can give a false lack of growth. Growth can be very sensitive to those sizes: making one residue 7% smaller cut one cycle's a hundredfold, and giving fragments that differ only in H their own sizes, in place of one, moved some onsets by over 200 K, in several functionals alike. Growth counts as the film's where it's near its composition, the precursor doesn't go on depositing with its residues, and no one foreign solid stays favoured, with over one atom a nm² of its foreign elements on the face, through all the doses (in unlimited growth, the precursor's) of the last cycle, or of most of the last ones where they swing. One usually is after some dose, so a real film may be impure. Growth doesn't count as self-limited where a longer dose of the precursor, or of a co-reactant with Al or Zn, was found to raise the deposit steeply, to several layers. All four functionals put every checked deposition from a halide, a carbonyl or RuO4 too far uphill, by about half of its enthalpy's mean size, so a lack of growth, or etching, may be false even where they agree. This model missed our pass mark against published processes (70% of each outcome right, and temperatures within 50 K, better than guessing their median and 75% in order). So did an earlier version, whose cases guided its changes. It ran at its own doses, on flat faces, and is fitted to no case, but wasn't built blind to any. Growth counted, self-limited or not, at any temperature that the paper tried, unless one foreign solid stayed favoured. The figures are rev-vdW-DF2's. Its new cases are too few for a pass. Of 6 processes that grew the metal, it grew it in 3, but all of those are just old cases with one more dose. In 6 that grew an oxide or a nitride, it grew no metal, but nothing else either. For 7 precursors, its temperatures of decomposition were a mean 219 K from the published ones (42% of the absolute temperature; +162 K with its sign), or 120 K (23%; +40 K) if their carbon can become graphite, against 85 K for guessing their median. Many of the published ones are only upper bounds, and one is disputed. On the old cases, which are no test of the changes, it grew the metal in 19 of the 24 that did (RPBE in 4, and rev-vdW-DF2 in 2 if every adsorbate crowds every other), and wrongly in 3 of the 11 that didn't. It was off by 78 K (16%; +58 K) in 18 lowest reported temperatures of growth, against 47 K for guessing, and by 267 K (50%; +255 K) in 8 of decomposition, or 126 K (24%; +37 K) with graphite, against 86 K. Temperatures outside 50 to 650 °C count as those ends, and without graphite 9 of the 15 precursors didn't decompose below 650 °C. Most of the processes that grew the metal burn the ligands of Ru, Rh or Ir, and none confirms the model's growth from a chloride, or of a silicide or an aluminide. The model also missed our pass mark on published processes for Co, Cu, Ni, Pt, W and four nitrides, with no silicide or aluminide among them. They were listed beforehand, but the model was then changed after runs on closely related cycles, and a few weren't calculated. In rev-vdW-DF2 it grew the metal in 13 of 15 that did (7 if every adsorbate crowds every other, and 4 in RPBE), though two of those were only a Cu precursor's own decomposition. The count stayed at 13 until more of nitrogen's steps were added, which made it 14, but that came after these results had been seen, so the gain is no test. It grew the metal in just 2 of 12 more that had been set aside as poorer tests. It grew a conducting nitride in 2 of 10 that did, and only from 450 °C. Of 28 that gave an oxide, another nitride or nothing, it wrongly grew the conductor in 11 (4 with that crowding), and nothing in 14. With O₂ or O₃ as the only co-reactant, all 12 processes of Co, Cu, Ni and W really gave oxides, but it gave the metal in 7. It was off by a mean 122 K (23% of the absolute temperature; +89 K with its sign) in 11 lowest reported temperatures of growth, most of all on the nitrides, against 79 K for guessing their median. In 11 temperatures of decomposition, many only bounds and none on Cu or Ni, it was off by 264 K (51%; +264 K), or 135 K (26%; +84 K) with graphite, against 66 K. Those figures count as 650 °C the 2 that didn't grow below that, and the 7 that didn't decompose (1 with graphite)."], "members": [{"member": "Mo₃Si(110)", "note": "Any metal from the precursor by itself grows at this compound face's rates, though it would soon cover the face, so such growth may be false. MoBr3 leaves as fast as its vapour pressure in the model allows at 400 °C in r²SCAN+rVV10. That rate is an upper bound, and the pressure can be several powers of ten off, so any etching, onset or end of growth there is unsure.", "rev-vdW-DF2": 0.0, "r²SCAN+rVV10": 0.0, "optB88-vdW": 0.0, "RPBE": 0.0}, {"member": "Mo₅Si₃(110)", "note": "Any metal from the precursor by itself grows at this compound face's rates, though it would soon cover the face, so such growth may be false. MoBr3 leaves as fast as its vapour pressure in the model allows at 350 to 425 °C in rev-vdW-DF2; 400 to 500 °C in r²SCAN+rVV10; 375 to 475 °C in optB88-vdW. That rate is an upper bound, and the pressure can be several powers of ten off, so any etching, onset or end of growth there is unsure.", "rev-vdW-DF2": 0.0, "r²SCAN+rVV10": 0.0, "optB88-vdW": 0.0, "RPBE": 0.0}, {"member": "hexagonal MoSi₂(10-11)", "note": "With shared crowding, 125 K. At 300 °C rev-vdW-DF2 favours solid MoBr2 after MoBr4, by 0.12 eV an atom. The model keeps such atoms on top, for another dose to remove, so a real film may be less pure, or that solid. Any metal from the precursor by itself grows at this compound face's rates, though it would soon cover the face, so such growth may be false. MoBr3 leaves as fast as its vapour pressure in the model allows at 400 °C in r²SCAN+rVV10. That rate is an upper bound, and the pressure can be several powers of ten off, so any etching, onset or end of growth there is unsure. At 75 °C in optB88-vdW, where no growth is given, Mo starts to deposit within 200 more cycles, though perhaps not as the pure film. A functional was run so long at one temperature at most, so growth may start late at others too. At 100 to 150 °C in rev-vdW-DF2 the cycles don't settle, but swing, and their mean is given. Such swings need the model's uniform layer, and may not be real. In rev-vdW-DF2 at 100 to 400 °C a dose converts or removes nearly all of the main solid in the one layer within reach, so with a deeper reach it might go on. Near or below the simulated amounts of Br*, DFT's layers rebuild the face or react, so their saturation is unsure, and a real face may go on reacting.", "r²SCAN+rVV10": 150.0, "optB88-vdW": 200.0}, {"member": "tetragonal MoSi₂(110)", "note": "With shared crowding, 50 K. Any metal from the precursor by itself grows at this compound face's rates, though it would soon cover the face, so such growth may be false. MoBr3 leaves as fast as its vapour pressure in the model allows at 350 to 400 °C in rev-vdW-DF2; 400 to 500 °C in r²SCAN+rVV10; 375 to 425 °C in optB88-vdW. That rate is an upper bound, and the pressure can be several powers of ten off, so any etching, onset or end of growth there is unsure. In rev-vdW-DF2 at 350 to 400 °C a dose converts or removes nearly all of the main solid in the one layer within reach, so with a deeper reach it might go on.", "rev-vdW-DF2": 75.0, "optB88-vdW": 75.0}, {"member": "tetragonal MoSi₂(112)", "note": "With shared crowding, 0 K. At 350 °C rev-vdW-DF2 favours solid MoBr2 after MoBr4, by 0.09 eV an atom. The model keeps such atoms on top, for another dose to remove, so a real film may be less pure, or that solid. Any metal from the precursor by itself grows at this compound face's rates, though it would soon cover the face, so such growth may be false. MoBr3 leaves as fast as its vapour pressure in the model allows at 400 °C in r²SCAN+rVV10. That rate is an upper bound, and the pressure can be several powers of ten off, so any etching, onset or end of growth there is unsure. In rev-vdW-DF2 at 300 to 400 °C a dose converts or removes nearly all of the main solid in the one layer within reach, so with a deeper reach it might go on. Near or below the simulated amounts of Si*, DFT's layers rebuild the face or react, so their saturation is unsure, and a real face may go on reacting.", "rev-vdW-DF2": 125.0, "r²SCAN+rVV10": 100.0, "optB88-vdW": 100.0, "RPBE": 0.0}]}]}